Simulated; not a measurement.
{"formula": "Cs3Ag(PO4)2", "space_group": "C2/m", "property": "phonon spectrum", "method": {"name": "harmonic phonons by finite displacements in r²SCAN", "program": "Our DFT code for the forces and phonopy 4.13 for the interpolation, with our own scripts for the force constants and sums", "known_error": "In our tests of r²SCAN, 11 of 136 crystals with a measured structure had an imaginary mode, and in 7 crystals whose lowest mode was at 20i to 73i cm⁻¹, VASP's lay within 9 cm⁻¹ of it."}, "notes": ["The force constants are from frozen waves at 6 distinct wavevectors, on a superlattice that is at least 10 Å across.", "The LO–TO splitting is from Born charges and ε∞ found by perturbation theory in our DFT code with r²SCAN.", "The optical frequencies at Γ are without the shift of the longitudinal modes.", "The zone's boundary is listed only where a wave doubles the cell.", "The dispersion's lines are in the reciprocal axes of the conventional cell, and run from Γ up to the wave that doubles the primitive cell. A point with * is interpolated, which is least sure for the lowest branches, and can make a real mode imaginary. At ζ = 0 the longitudinal modes have their shift for that direction.", "A negative frequency is an imaginary one.", "Wavevectors q are in the reciprocal axes of the conventional cell.", "The remaining notes are on the crystal's structure and ground state.", "In our tests on oxides and fluorides of Cu or Ag that is beyond divalent, the gap in r²SCAN was typically 45 to 65% narrower than HSE06's, which may itself be too wide."], "caution": "Some of these results are doubtful; see the notes after them.", "values": {"has_imaginary_modes": true, "most_imaginary_frequency_cm-1": -54, "most_imaginary_at": "q = (1, 0, 1/2)", "highest_frequency_cm-1": 1173, "optical_frequencies_at_gamma_cm-1": [-37, 35, 55, 56, 56, 62, 63, 78, 83, 101, 109, 109, 112, 133, 134, 174, 194, 236, 251, 277, 333, 353, 355, 455, 487, 499, 515, 517, 563, 589, 625, 842, 876, 882, 903, 1016, 1036, 1142, 1161], "highest_longitudinal_frequency_at_gamma_cm-1": 1171, "frequencies_at_zone_boundary_cm-1": {"q = (1, 0, 1/2)": [-54, 18, 45, 51, 52, 56, 61, 61, 66, 67, 73, 77, 87, 103, 115, 125, 133, 144, 180, 197, 233, 250, 279, 335, 349, 355, 454, 488, 499, 516, 518, 564, 591, 635, 842, 875, 882, 906, 1022, 1039, 1149, 1173], "q = (1, 0, 0)": [-53, 24, 30, 41, 47, 49, 56, 58, 63, 74, 76, 78, 103, 109, 114, 116, 131, 140, 183, 197, 233, 251, 278, 336, 352, 355, 455, 488, 499, 517, 519, 563, 594, 632, 842, 875, 882, 907, 1033, 1036, 1159, 1161], "q = (0, 0, 1/2)": [-43, 28, 30, 36, 43, 49, 54, 63, 68, 71, 79, 81, 91, 99, 113, 129, 134, 135, 175, 196, 232, 252, 280, 338, 348, 361, 454, 488, 501, 515, 516, 564, 586, 628, 842, 876, 881, 908, 1027, 1038, 1148, 1168], "q = (1/2, 1/2, 0)": [19, 29, 44, 47, 52, 57, 62, 65, 66, 77, 87, 103, 104, 106, 115, 136, 159, 173, 205, 222, 232, 257, 281, 283, 337, 346, 471, 487, 505, 518, 545, 567, 581, 612, 863, 892, 896, 931, 1021, 1024, 1146, 1150], "q = (1/2, 1/2, 1/2)": [23, 41, 46, 48, 54, 59, 63, 74, 74, 83, 85, 87, 94, 104, 119, 139, 159, 172, 205, 225, 233, 250, 284, 288, 340, 345, 468, 486, 505, 518, 539, 574, 580, 612, 865, 892, 895, 924, 1019, 1021, 1148, 1155]}, "dispersion_cm-1": {"(ζ, 0, 0)": {"ζ = 0": [-37, 0, 0, 0, 39, 55, 56, 57, 62, 63, 78, 100, 101, 109, 112, 114, 133, 133, 187, 194, 236, 251, 277, 335, 353, 356, 455, 487, 502, 515, 517, 563, 589, 632, 842, 876, 882, 908, 1033, 1036, 1159, 1161], "ζ = 1/2*": [-47, 18, 26, 30, 43, 52, 53, 59, 61, 65, 78, 92, 103, 109, 113, 115, 132, 137, 185, 195, 235, 251, 278, 336, 353, 355, 455, 487, 500, 517, 518, 563, 591, 632, 842, 876, 882, 908, 1033, 1036, 1159, 1161], "ζ = 1": [-53, 24, 30, 41, 47, 49, 56, 58, 63, 74, 76, 78, 103, 109, 114, 116, 131, 140, 183, 197, 233, 251, 278, 336, 352, 355, 455, 488, 499, 517, 519, 563, 594, 632, 842, 875, 882, 907, 1033, 1036, 1159, 1161]}, "(0, ζ, 0)": {"ζ = 0": [-37, 0, 0, 0, 35, 55, 56, 56, 62, 63, 83, 84, 101, 109, 109, 116, 133, 133, 174, 195, 236, 251, 312, 333, 353, 355, 455, 499, 501, 515, 517, 576, 589, 625, 876, 882, 903, 935, 1016, 1036, 1142, 1161], "ζ = 1/2*": [-7, 32, 45, 48, 55, 56, 63, 65, 68, 76, 87, 99, 104, 112, 113, 136, 159, 173, 205, 222, 233, 257, 281, 283, 337, 346, 471, 486, 505, 518, 545, 567, 581, 612, 863, 892, 896, 931, 1021, 1024, 1146, 1150], "ζ = 1": [-53, 24, 30, 41, 47, 49, 56, 58, 63, 74, 76, 78, 103, 109, 114, 116, 131, 140, 183, 197, 233, 251, 278, 336, 352, 355, 455, 488, 499, 517, 519, 563, 594, 632, 842, 875, 882, 907, 1033, 1036, 1159, 1161]}, "(0, 0, ζ)": {"ζ = 0": [-37, 0, 0, 0, 36, 55, 56, 58, 62, 63, 78, 83, 101, 109, 112, 133, 133, 139, 175, 194, 236, 251, 277, 338, 353, 356, 455, 487, 500, 515, 517, 563, 589, 626, 842, 876, 882, 907, 1031, 1036, 1150, 1161], "ζ = 1/4*": [-40, 15, 21, 34, 35, 50, 55, 64, 65, 65, 75, 83, 92, 111, 113, 131, 134, 135, 175, 195, 234, 252, 278, 338, 350, 359, 454, 487, 501, 515, 517, 564, 588, 627, 842, 876, 881, 908, 1029, 1037, 1149, 1165], "ζ = 1/2": [-43, 28, 30, 36, 43, 49, 54, 63, 68, 71, 79, 81, 91, 99, 113, 129, 134, 135, 175, 196, 232, 252, 280, 338, 348, 361, 454, 488, 501, 515, 516, 564, 586, 628, 842, 876, 881, 908, 1027, 1038, 1148, 1168]}}, "density_of_states": {"bin_width_cm-1": 100, "percent_of_modes": [29, 16, 10, 7, 6, 9, 3, 0, 7, 3, 5, 5], "percent_imaginary": 1.3}, "mean_frequency_cm-1": null, "zero_point_energy_meV_per_atom": null, "vibrational_entropy_J_per_K_mol_atoms": null, "isochoric_heat_capacity_J_per_K_mol_atoms": null}, "structure": {"cell": {"a": 12.771, "b": 5.206, "c": 8.399, "beta": 97.21}, "sites": [["Cs", "2a", 0, 0, 0], ["Cs", "4i", 0.2887, 0, 0.7382], ["Ag", "2c", 0, 0, 0.5], ["P", "4i", 0.4135, 0, 0.2907], ["O", "4i", 0.326, 0, 0.395], ["O", "4i", 0.3785, 0, 0.1107], ["O", "8j", 0.0113, 0.2583, 0.6783]], "relaxed_in": "r²SCAN", "starting_structure": "a guess, made by putting other elements into another crystal's structure, and relaxing or resizing it with learned potentials"}, "ground_state": {"method": "r²SCAN", "program": "our DFT code", "energy_above_hull_meV_per_atom": 0, "magnetic_order": "none"}, "notes_on_the_results": {"notes": ["There are imaginary modes at 4 of the 6 wavevectors that were calculated. The lowest calculated mode is 54i cm⁻¹ at q = (1, 0, 1/2). It has 82% of its kinetic energy on O and 16% on Cs. O moves furthest. So the crystal would distort at 0 K, unless zero-point motion prevents it. Heat can make such a structure stable, which harmonic phonons can't show.", "The sums over the modes don't count as values, since they need every mode to be real. With every imaginary mode, which is 1.3% of all, taken as a real one of the same size, the sums over the zone give a mean frequency of 376 cm⁻¹, a zero-point energy of 69.9 meV per atom, and at 298 K an entropy of 28.1 and a heat capacity of 18.4 J/(K·mol of atoms). The lowest gap in the spectrum runs from 225 to 231 cm⁻¹."]}, "run_times": {"this_property": ["Our DFT code, r²SCAN single point (14 atoms, 120 k-points): 23 s on 4 vCPUs (Intel Xeon).", "Our DFT code, r²SCAN single point, 116 runs: from 6 s (14 atoms, 120 k-points) to 77 s (28 atoms, 60 k-points) on 16 vCPUs, summing to 57 min.", "Our DFT code, r²SCAN DFPT permittivity and Born charges with their ground state (14 atoms, 100 k-points, further k-points of its own for the field's response): 31 s on 16 vCPUs (Intel Xeon).", "phonopy, phonon spectrum and thermal properties from given force constants (14 atoms): 5 s on 4 vCPUs (AMD EPYC).", "phonopy, phonon density of states from given force constants (14 atoms): 3 s on 4 vCPUs (AMD EPYC).", "phonopy, phonon dispersion from given force constants (14 atoms): 1 s on 4 vCPUs (AMD EPYC).", "Together these used 15 vCPU-hours."]}}